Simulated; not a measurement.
{"formula": "Cs6TlSb3", "space_group": "P2_1/m", "property": "Bader charges", "method": {"name": "r²SCAN+rVV10, with Bader's analysis of the density", "program": "our DFT code", "known_error": "In our tests on over 100 crystals, our DFT code's and VASP's mean charges of an element differed by 0.01 e in the median, and by about 0.3 e at most, in perchlorates, where our DFT code's match a calculation with all the electrons."}, "notes": ["Sites are numbered by element in the order of the structure's list, and are given only where an element's atoms differ by 0.05 e or more.", "A Bader charge is not an oxidation state: in a salt it's usually smaller, and in an alloy it also counts how the atoms share the space.", "Our own script averages the atoms' charges, and gives any maximum of the density on a bond between two like atoms of a non-metal or metalloid to those atoms.", "The values leave out spin–orbit coupling.", "The remaining notes are on the crystal's structure and ground state.", "Without spin–orbit coupling, a narrow gap in r²SCAN+rVV10 of a compound of Sb, Te, Hg or Tl can be too wide as well as too narrow."], "values": {"mean_charges_e": {"Cs": 0.67, "Tl": -0.09, "Sb": -1.31}, "charges_of_unlike_sites_e": {"Cs1": 0.69, "Cs2": 0.69, "Cs3": 0.64, "Cs4": 0.68, "Cs5": 0.66, "Cs6": 0.67, "Sb1": -1.28, "Sb2": -1.36, "Sb3": -1.31}, "mean_basin_volumes_Å3": {"Cs": 41.1, "Tl": 35.1, "Sb": 57.8}}, "structure": {"cell": {"a": 11.01, "b": 6.514, "c": 12.942, "beta": 101.38}, "sites": [["Cs", "2e", 0.0386, 0.25, 0.0763], ["Cs", "2e", 0.0521, 0.25, 0.4502], ["Cs", "2e", 0.3715, 0.25, 0.9836], ["Cs", "2e", 0.3768, 0.25, 0.3283], ["Cs", "2e", 0.409, 0.25, 0.6364], ["Cs", "2e", 0.735, 0.25, 0.2131], ["Tl", "2e", 0.8272, 0.25, 0.721], ["Sb", "2e", 0.0872, 0.25, 0.7714], ["Sb", "2e", 0.6818, 0.25, 0.8824], ["Sb", "2e", 0.7087, 0.25, 0.5054]], "relaxed_in": "r²SCAN+rVV10", "starting_structure": "a guess, made by putting other elements into another crystal's structure, and relaxing or resizing it with learned potentials"}, "ground_state": {"method": "r²SCAN+rVV10", "program": "our DFT code", "energy_above_hull_meV_per_atom": 0, "magnetic_order": "none"}, "run_times": {"this_property": ["Our DFT code, r²SCAN+rVV10 single point with Bader charges (20 atoms, 50 k-points): 41 s on 16 vCPUs (Intel Xeon)."]}}